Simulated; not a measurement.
{"series": "Local modes of Au_Si–O_i in silicon, by charge", "what_changes": "the charge", "about": "These values are gathered from the members' own records, and the series may have further members that aren't given here. A pair of members is compared in the methods that have both. The methods disagree on it if two put it in opposite orders, each by more than any stated margin, and it's otherwise too close to tell if one is within that margin. Signs are counted likewise. A percentage is null where the mean size is within the margin. Agreement between methods doesn't show that they're right.", "quantities": [{"quantity": "the harmonic wavenumber of the highest local vibrational mode of the defect's light atoms and their neighbours, in cm⁻¹", "methods_and_checks": ["Plane-wave PAW DFT in VASP, by finite displacements, in cells of 64 to 224 sites. Each method relaxes the defect itself, on one fixed lattice. A mode counts as local only outside the host's phonon bands, so a defect with none may still vibrate faster than one whose mode lies in a gap between them. Another method's value is for the mode that is highest in r²SCAN, though it may not be that method's own highest. It's r²SCAN's value times their ratio, which may be from a smaller cell or fewer k-points. A small v is a vacancy. For modes of heavier atoms, r²SCAN passed a check against 45 measured lines in semiconductors, with none in an oxide. It found no mode for one. Its harmonic values of the rest were 2.0% off on average and 9% at worst, and its changes between defects in one host were 8% off, with the right sign in 269 of the 270 that were over 3%. HSE06 was about 2% off, and PBEsol and RPBE 3 to 4% too low."], "members": [{"member": "-1", "note": "In r²SCAN it lies 111% above the host's phonon bands. The light atom with the largest share is O (80%), which is nearest to Si at 1.62 Å and Si at 1.62 Å.", "r²SCAN": 1097.0, "HSE06": 1100.0, "PBEsol": 1059.0, "RPBE": 1052.0}, {"member": "0", "note": "In r²SCAN it lies 108% above the host's phonon bands. The light atom with the largest share is O (80%), which is nearest to Si at 1.62 Å and Si at 1.63 Å.", "r²SCAN": 1082.0, "HSE06": 1088.0, "PBEsol": 1046.0, "RPBE": 1039.0}, {"member": "+1", "note": "In r²SCAN it lies 107% above the host's phonon bands. The light atom with the largest share is O (80%), which is nearest to Si at 1.62 Å and Si at 1.64 Å.", "r²SCAN": 1073.0, "HSE06": 1076.0, "PBEsol": 1038.0, "RPBE": 1030.0}], "agreement": {"margin": 10.0, "all methods": {"on_each_member's_sign": {"agree": 3, "disagree": 0}, "on_each_pair's_order": {"agree": 2, "disagree": 0, "too_close_to_tell": 1}}, "HSE06 against r²SCAN": {"on_each_member's_sign": {"agree": 3, "disagree": 0}, "on_each_pair's_order": {"agree": 2, "disagree": 0, "too_close_to_tell": 1}, "mean_difference": 4.0, "mean_absolute_difference_as_percent_of_the_mean_size": 0.4, "mean_absolute_difference_in_changes_between_members_as_percent_of_their_mean_size": 12.5}, "PBEsol against r²SCAN": {"on_each_member's_sign": {"agree": 3, "disagree": 0}, "on_each_pair's_order": {"agree": 2, "disagree": 0, "too_close_to_tell": 1}, "mean_difference": -36.3, "mean_absolute_difference_as_percent_of_the_mean_size": 3.4, "mean_absolute_difference_in_changes_between_members_as_percent_of_their_mean_size": 12.5}, "RPBE against r²SCAN": {"on_each_member's_sign": {"agree": 3, "disagree": 0}, "on_each_pair's_order": {"agree": 2, "disagree": 0, "too_close_to_tell": 1}, "mean_difference": -43.7, "mean_absolute_difference_as_percent_of_the_mean_size": 4.0, "mean_absolute_difference_in_changes_between_members_as_percent_of_their_mean_size": 8.3}}}]}